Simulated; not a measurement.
{"formula": "La3Al2Sn4", "space_group": "C2/m", "property": "plasma frequency and Fermi velocity", "method": {"name": "r²SCAN", "program": "The DFT code and BoltzTraP2 26.3.1", "known_error": "In our tests on 28 metals, its plasma frequencies missed the measured ones by 13% in the median and were mostly too high, most of all in the magnets Fe and FeSn, at 1.7 and 2.6 times the measured."}, "notes": ["BoltzTraP2 interpolated the bands from 1682 irreducible k-points. The sums over the Fermi surface are at 300 K, without spin–orbit coupling. The plasma frequency is Drude's, unscreened. All electrons are taken to have one mean free path λ, which isn't calculated. Correlations that make electrons heavier are left out."], "values": {"plasma_frequency_eV": 2.89, "rms_fermi_velocity_1e5_m_per_s": 4.23, "resistivity_times_mean_free_path_1e-16_ohm_m2": 26.4, "lowest_plasma_frequency_eV": 2.66, "highest_plasma_frequency_eV": 3.1, "resistivity_times_mean_free_path_along_best_axis_1e-16_ohm_m2": 23.3, "resistivity_times_mean_free_path_along_worst_axis_1e-16_ohm_m2": 29.6}, "structure": {"cell": {"a": 12.116, "b": 4.639, "c": 9.578, "beta": 112.51}, "sites": [["La", "2a", 0, 0, 0], ["La", "4i", 0.3756, 0, 0.3118], ["Al", "4i", 0.3162, 0, 0.6632], ["Sn", "4i", 0.0928, 0, 0.3953], ["Sn", "4i", 0.2915, 0, 0.9369]], "relaxed_in": "r²SCAN", "starting_structure": "a guess, made by putting other elements into a known structure and scaling its cell"}, "ground_state": {"method": "r²SCAN", "program": "dft", "energy_above_hull_meV_per_atom": 66, "magnetic_order": "none"}, "notes_on_the_results": {"notes": ["The plasma frequency is 3.10 eV along b, 2.88 at 15° from [10−1] and 2.66 along [101], with a root mean square of 2.89. On their own k-mesh, these sums have 0.49 states per eV and atom at the Fermi level.", "The resistivity times λ is 23.3 × 10⁻¹⁶ Ω m² along b, 27.1 at 15° from [10−1] and 29.6 along [101], with a harmonic mean of 26.4."]}, "run_times": {"this_property": ["r²SCAN single point with band energies, 7 runs (9 atoms, 240 k-points): from 14 s (bands at 104 k-points) to 57 s (bands at 1,682 k-points) on 16 vCPUs (AMD EPYC), summing to 3.2 min.", "BoltzTraP2, band interpolation and Boltzmann transport, 4 runs (9 atoms, 7 bands): from 2 s (104 irreducible k-points) to 14 s (1,682 irreducible k-points) on 4 vCPUs (AMD EPYC), summing to 24 s.", "Together these used 53 vCPU-minutes."]}}